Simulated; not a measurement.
{"material": "C2/c Cu₆Sn₅(100) on I-43d Sc₄C₃(110)", "family": "metals on semiconductors and insulators", "design": {"substrate": "Sc4C3", "film": "Cu6Sn5", "fit": 1}, "method": "One abrupt interface between two stoichiometric slabs in vacuum, at 0 K, with the film strained to the substrate. Indices are on the axes of each space group's standard setting. Each crystal was relaxed beforehand in r²SCAN+rVV10 in VASP. The learned potential PET-MAD ranked its faces and endings, and with D3 chose the arrangement, and but for magnetic metals and some other magnets set the film's thinning and inner displacements and each slab's far face, which DFT holds as they are. r²SCAN+rVV10 in our DFT code (PAW, 480 eV, dipole correction) relaxed up to 6 Å on each side of the interface, and the same atoms of each slab alone, for up to three pairs of endings. The values are those of the pair with the highest work of separation less the cost of its two cuts, which is the potential's less what the bare slabs gain in DFT. Band edges are those of the unstrained bulk crystals in HSE06, plus any spin–orbit shift from r²SCAN in VASP, lined up by the atoms' potentials in each slab's middle, and followed to the interface along any field there.", "check_against_measurements": {"summary": "The barriers were compared with published measurements on 249 pairs, whatever face was measured and with a pair's two barriers related by its measured gap, and were 0.45 eV off for electrons and 0.53 for holes (root mean square), with the largest misses on wide gaps. Their differences between two substrates under one metal beat predicting none, though for electrons only narrowly without the gaps of over 5 eV, but those between two metals on one substrate didn't: they were 0.44 eV off against 0.38, though 70% of those measured at 0.2 eV or more had the right sign. The works were compared with those of 62 pairs, mostly from liquid drops on ceramics or glass and then raised by 28% (the median by which the solid metals' calculated surface energies exceed their liquids' measured surface tensions), and were 0.76 J/m² too high on average, most of all on nitrides, SiC and diamond, and their differences were worse than predicting none (1.04 against 0.54 J/m²). The dipole is unchecked. Where two metals' barriers were calculated to differ by 0.65 eV or more, the measured difference was typically a third of that, so a ranking of metals is the calculation's, and may not hold in real contacts. The 25 electron barriers that were calculated at 0.6 eV or less, with 1.5 eV or more for holes, were 0.5 eV too low on average. About a fifth of the library was added after this comparison: most of its magnets, ordered alloys and semimetals, every crystal of over 24 atoms, and those with Pr, Nd or a noble gas. Eleven electron barriers with those metals, seven of them Cr's, were then 0.77 eV off, or 0.43 without Cr on BN, which was 2.2 eV too low. Three more were stopped unfinished.", "properties": {"electron barrier": {"bar": "missed, with an error in a change of substrate of 0.63 eV, against a bar of 0.40 and 1.31 for predicting no change", "least_change_taken_as_resolved": "0.65 eV"}, "hole barrier": {"bar": "missed, with an error in a change of substrate of 0.80 eV, against a bar of 0.40 and 1.71 for predicting no change", "least_change_taken_as_resolved": "0.8 eV"}}, "failed": {"a barrier's change between two metals on one substrate": "an error of 0.44 eV, against a bar of 0.40 and 0.38 for predicting no change", "work of separation": "an error in a change of 1.04 J/m², against a bar of 0.45 and 0.54 for predicting no change"}}, "known_limit": "Against measurements of liquid metals on crystals with a gap, this method's works of separation did worse than predicting no change. They are those of ideal, clean faces, and can be many times the measured ones, above all on diamond, SiC and nitrides.", "warnings": ["Nothing tests how far the two crystals would react in time, or whether this interface could be grown. Other faces, endings or oxygen contents can give very different values."], "caution": "Some of these results are doubtful; see the notes after them.", "substrate": {"formula": "Sc4C3", "space_group": "I-43d", "lattice_lengths_A": [7.194, 7.194, 7.194], "face": "(110)", "cells_in_the_ending": 1, "outer_planes_before_relaxing": "Sc, Sc at 0.5 Å, C at 1.1 Å, C at 1.8 Å (the cut goes through a plane of Sc₂, and leaves it partly filled, with Sc)", "on_the_relaxed_bare_face": "each element's outermost atom lies at a depth of 0.0 Å for Sc and 0.7 Å for C", "hse06_gap_eV": 0.97, "r2scan_rvv10_gap_without_spin_orbit_coupling_eV": 0.53, "spin_orbit_coupling_included": false, "bare_ionisation_energy_eV": 2.29, "bare_electron_affinity_eV": 1.32}, "film": {"formula": "Cu6Sn5", "space_group": "C2/c", "lattice_lengths_A": [10.944, 7.237, 9.824], "face": "(100)", "cells_in_the_ending": 1, "outer_planes_before_relaxing": "Cu₂Sn₂, Cu₂Sn₂ at 1.1 Å, Cu₂Sn₂ at 2.2 Å", "on_the_relaxed_bare_face": "each element's outermost atom lies at a depth of 0.0 Å for Sn and 0.1 Å for Cu", "note": "The lattice lengths are the unstrained crystal's, and the bare levels the strained film's.", "bare_work_function_eV": 4.56}, "fit": "1 cell of Cu₆Sn₅(100) on 2 of Sc₄C₃(110), with [010] along [001], in 73.2 Å² and 192 atoms; the film is strained by +3.6% and −0.6% in the plane and −1.1% along its normal", "values": {"electron_barrier_eV": 1.03, "hole_barrier_eV": -0.06, "work_of_separation_J_per_m2": 2.56, "shortest_distance_across_A": 2.05, "interface_dipole_eV": 2.21}, "standard_errors": {"electron_barrier_eV": 0.06, "hole_barrier_eV": 0.06, "interface_dipole_eV": 0.06}, "definitions": {"electron_barrier_eV": "The substrate's conduction edge less the Fermi level.", "hole_barrier_eV": "The Fermi level less the substrate's valence edge.", "work_of_separation_J_per_m2": "The energy to part the interface into two relaxed slabs, with the film still strained.", "shortest_distance_across_A": "The shortest distance between an atom of the substrate and one of the film.", "interface_dipole_eV": "How far joining raises the film's levels against the substrate's, from where a common vacuum level puts them.", "standard_errors": "Rough allowances for tied endings, a field in a slab, charge in r²SCAN's bands or a semimetal's gap on the k-mesh. They aren't statistical, and leave out the method's own error."}, "search": ["the learned potential PET-MAD, with D3's dispersion, relaxed 96 placings of 6 pairs of endings, and has a work of separation of 2.80 J/m² for this one", "Sc₄C₃ ends, before relaxing and in one cell of its face, in Sc, Sc at 0.5 Å, C at 1.1 Å, C at 1.8 Å (the cut goes through a plane of Sc₂, and leaves it partly filled, with Sc)", "Cu₆Sn₅ ends, before relaxing and in one cell of its face, in Cu₂Sn₂, Cu₂Sn₂ at 1.1 Å, Cu₂Sn₂ at 2.2 Å"], "other_endings": ["in the same DFT with Sc₄C₃ ending in Sc, ScC at 0.6 Å, C at 1.3 Å, ScC at 2.0 Å (the cut goes through a plane of Sc₂, and leaves it partly filled, with Sc) and Cu₆Sn₅ ending in Cu₂Sn₂, Cu₂Sn₂ at 1.2 Å, Cu₄Sn₂ at 2.3 Å, which ranks 0.23 J/m² behind: electron barrier 1.02 eV, hole barrier −0.05 eV, dipole +1.89 eV and work of separation 2.40 J/m², with a bare ionisation energy of 2.56 eV for Sc₄C₃, a bare work function of 4.50 eV for Cu₆Sn₅ and Cu–C nearest across (its joined cell's furthest atom, of C, moved 1.93 Å; less sure, for charge in r²SCAN's own bands, a negative barrier, a rearranged joined cell, a rearranged bare slab and the start of a reaction or of mixing)", "in the same DFT with Sc₄C₃ ending in Sc, ScC at 0.6 Å, C at 1.3 Å, ScC at 2.0 Å (the cut goes through a plane of Sc₂, and leaves it partly filled, with Sc), which ranks 0.24 J/m² behind: electron barrier 1.04 eV, hole barrier −0.07 eV, dipole +1.92 eV and work of separation 2.38 J/m², with a bare ionisation energy of 2.56 eV for Sc₄C₃ and Cu–C nearest across (its joined cell's furthest atom, of C, moved 1.49 Å; less sure, for charge in r²SCAN's own bands, a negative barrier and a rearranged joined cell)"], "bonding": "shortest distance across 2.05 Å (Cu–C, the film's atom first); contacts within 1.17 times their covalent radii and 0.7 Å of both atoms' shortest: Cu–C 6.8 per nm² at 2.05–2.26 Å, Sn–C 2.7 per nm² at 2.15–2.20 Å, Cu–Sc 12.3 per nm² at 2.68–3.19 Å, Sn–Sc 9.6 per nm² at 2.80–3.21 Å", "structure": {"cell_A": [[4.153, 5.874, 0.0], [-8.307, 5.874, 0.0], [0.0, 0.0, 51.84]], "symbols": "Sc Sc C C C Sc Sc Sc Sc C C C Sc Sc Sc Sc C C C Sc Sc Sc Sc C C C Sc Sc Sc Sc C C C Sc Sc Sc Sc C C C Sc Sc Sc Sc C C C Sc Sc Sc Sc C C C Sc Sc Sc Sc C C C Sc Sc Sc Sc C C C Sc Sc Sc Sc C C C Sc Sc Sc Sc C C C Sc Sc Sc Sc C C C Sc Sc Sc Sc C C C Sc Sc Sc Sc C C C Sc Sc Sc Sc C C C Sc Sc Sc Sc C C C Sc Sc Sc Sc C C C Sc Sc Sn Sn Cu Cu Cu Cu Cu Cu Sn Sn Cu Cu Sn Sn Cu Cu Sn Sn Sn Sn Cu Cu Sn Sn Cu Cu Cu Cu Cu Cu Sn Sn Cu Cu Sn Sn Cu Cu Sn Sn Sn Sn Cu Cu Sn Sn Cu Cu Cu Cu Cu Cu Sn Sn Cu Cu Sn Sn Cu Cu Sn Sn Sn Sn Cu Cu", "substrate_atoms": 126, "positions_from_the_learned_potential_A": [[1.48, 2.6, 6.62], [-4.03, 6.43, 6.92], [-0.37, 2.0, 7.35], [-5.68, 7.38, 8.02], [2.66, 4.79, 8.44], [-7.93, 6.17, 8.68], [-3.72, 8.85, 8.92], [1.46, 3.02, 9.32], [-4.98, 6.1, 9.72], [-0.54, 4.74, 9.94], [-0.53, 1.44, 10.46], [-5.76, 8.48, 11.18], [-4.92, 10.56, 11.22], [0.21, 3.8, 11.78], [-7.07, 6.74, 11.74], [-3.94, 7.64, 12.24], [1.56, 5.51, 12.37], [-1.56, 4.41, 13.0], [0.52, 1.84, 13.64], [2.29, 3.23, 13.76], [-5.82, 5.87, 14.27], [-2.7, 5.87, 14.27], [-0.83, 3.23, 14.79], [-4.67, 7.71, 14.91], [1.56, 4.41, 15.55], [-1.56, 5.51, 16.18], [1.25, 1.76, 16.31], [-3.94, 6.75, 16.82], [-4.98, 9.69, 16.82], [0.21, 4.7, 17.33], [-0.52, 2.57, 17.45], [-5.71, 7.34, 18.09], [2.6, 4.77, 18.73], [0.21, 0.29, 18.85], [-3.74, 8.81, 19.36], [1.45, 2.94, 19.36], [-4.98, 6.17, 19.87], [-0.52, 4.77, 20.0], [-0.52, 1.47, 20.63], [-5.71, 8.44, 21.27], [3.32, 4.7, 21.39], [0.21, 3.82, 21.91], [-7.06, 6.75, 21.91], [-3.94, 7.64, 22.42], [1.56, 5.51, 22.54], [-1.56, 4.41, 23.18], [0.52, 1.84, 23.81], [2.28, 3.23, 23.95], [-5.82, 5.86, 24.43], [-2.71, 5.86, 24.42], [-0.84, 3.26, 24.98], [-4.69, 7.71, 25.1], [1.55, 4.41, 25.76], [-1.53, 5.48, 26.26], [-7.07, 7.6, 26.42], [-3.88, 6.65, 26.99], [-4.98, 9.65, 26.98], [0.17, 4.81, 27.52], [-0.46, 2.7, 27.59], [-5.64, 7.37, 28.12], [2.5, 4.39, 29.17], [1.16, 2.56, 29.34], [-4.05, 8.36, 29.35], [-0.6, 8.47, 6.62], [2.2, 6.43, 6.92], [-2.45, 7.87, 7.35], [0.55, 7.38, 8.02], [-3.57, 4.79, 8.44], [-1.7, 6.17, 8.68], [-1.64, 2.98, 8.92], [-0.61, 8.9, 9.32], [1.25, 6.1, 9.72], [-2.61, 10.61, 9.94], [-2.6, 7.32, 10.46], [-3.68, 2.61, 11.18], [-2.84, 4.69, 11.22], [-1.87, 9.67, 11.78], [-0.84, 6.74, 11.74], [-1.87, 1.76, 12.24], [-4.67, 5.51, 12.37], [-3.63, 10.28, 13.0], [-1.56, 7.71, 13.64], [-3.94, 3.23, 13.76], [0.41, 5.87, 14.27], [3.53, 5.87, 14.27], [-2.91, 9.11, 14.79], [-2.6, 1.84, 14.91], [-4.67, 4.41, 15.55], [-3.63, 11.38, 16.18], [-0.83, 7.64, 16.31], [2.29, 6.75, 16.82], [-2.91, 3.82, 16.82], [-6.02, 4.7, 17.33], [-2.6, 8.44, 17.45], [0.52, 7.34, 18.09], [-3.63, 4.77, 18.73], [-1.87, 6.17, 18.85], [-1.66, 2.94, 19.36], [-0.63, 8.81, 19.36], [1.25, 6.17, 19.87], [-2.6, 10.65, 20.0], [-2.6, 7.34, 20.63], [-3.63, 2.57, 21.27], [-2.91, 4.7, 21.39], [-1.87, 9.69, 21.91], [-0.83, 6.75, 21.91], [-1.87, 1.76, 22.42], [-4.67, 5.51, 22.54], [-3.63, 10.28, 23.18], [-1.56, 7.71, 23.81], [-3.94, 3.2, 23.97], [0.4, 5.88, 24.48], [3.49, 5.88, 24.4], [-2.92, 9.1, 24.95], [-2.58, 1.82, 25.14], [-4.67, 4.4, 25.67], [-3.69, 11.35, 26.21], [-0.86, 7.6, 26.57], [2.45, 6.77, 27.03], [-2.88, 3.8, 27.06], [-6.11, 4.76, 27.4], [-2.67, 8.51, 27.62], [0.7, 7.32, 28.34], [-4.19, 4.72, 28.58], [-0.67, 8.68, 29.45], [1.35, 6.16, 30.16], [-5.03, 3.92, 45.21], [0.23, 2.55, 45.22], [-2.34, 3.07, 44.86], [-6.39, 6.17, 44.87], [1.26, 4.82, 43.95], [-2.68, 8.07, 43.95], [-5.76, 8.47, 43.93], [-0.15, 7.59, 43.93], [-4.15, 10.48, 44.12], [-1.5, 5.4, 44.12], [-7.52, 6.98, 42.86], [-3.49, 3.88, 42.86], [-4.53, 6.29, 43.01], [2.32, 7.16, 43.01], [0.1, 5.87, 41.95], [-4.05, 8.81, 41.96], [1.45, 3.46, 41.67], [-1.33, 8.33, 41.67], [-1.72, 4.14, 40.99], [-7.18, 5.23, 40.99], [-0.4, 1.77, 40.74], [-4.51, 4.77, 40.74], [-3.86, 7.25, 39.81], [1.64, 6.2, 39.82], [-1.07, 6.49, 39.77], [-5.03, 9.7, 39.77], [-1.51, 2.6, 38.68], [-5.66, 5.54, 38.68], [-0.11, 0.16, 38.68], [-2.9, 5.04, 38.68], [1.39, 2.29, 38.68], [-0.25, 8.79, 38.68], [2.21, 4.59, 37.59], [-2.14, 7.24, 37.59], [-3.31, 9.69, 37.55], [-0.49, 4.88, 37.55], [-2.68, 3.41, 36.61], [-6.81, 6.38, 36.61], [-1.27, 1.08, 36.4], [-4.14, 5.81, 36.4], [-0.36, 7.55, 35.61], [-5.79, 8.69, 35.61], [1.05, 5.22, 35.4], [-3.13, 8.12, 35.4], [-6.61, 4.81, 34.45], [-1.07, 3.67, 34.46], [-3.73, 4.01, 34.41], [0.49, 1.34, 34.3], [-0.1, 5.97, 33.3], [-4.41, 8.98, 33.4], [1.27, 3.52, 33.27], [-1.41, 8.43, 33.47], [2.69, 5.73, 33.29], [-3.1, 6.41, 33.45], [-0.56, 1.62, 31.59], [-4.75, 4.87, 32.21], [-6.03, 7.24, 32.05], [-3.18, 2.56, 32.13], [-1.4, 6.94, 31.46], [-5.46, 9.85, 31.25], [-0.46, 4.21, 31.25], [-2.71, 9.52, 31.51], [-2.93, 5.33, 30.21], [-4.04, 11.57, 29.62], [-1.65, 2.5, 29.23], [-5.48, 5.98, 29.72]], "relaxed_positions_A": [[1.48, 2.6, 6.62], [-4.03, 6.43, 6.92], [-0.37, 2.0, 7.35], [-5.68, 7.38, 8.02], [2.66, 4.79, 8.44], [-7.93, 6.17, 8.68], [-3.72, 8.85, 8.92], [1.46, 3.02, 9.32], [-4.98, 6.1, 9.72], [-0.54, 4.74, 9.94], [-0.53, 1.44, 10.46], [-5.76, 8.48, 11.18], [-4.92, 10.56, 11.22], [0.21, 3.8, 11.78], [-7.07, 6.74, 11.74], [-3.94, 7.64, 12.24], [1.56, 5.51, 12.37], [-1.56, 4.41, 13.0], [0.52, 1.84, 13.64], [2.29, 3.23, 13.76], [-5.82, 5.87, 14.27], [-2.7, 5.87, 14.27], [-0.83, 3.23, 14.79], [-4.67, 7.71, 14.91], [1.56, 4.41, 15.55], [-1.56, 5.51, 16.18], [1.25, 1.76, 16.31], [-3.94, 6.75, 16.82], [-4.98, 9.69, 16.82], [0.21, 4.7, 17.33], [-0.52, 2.57, 17.45], [-5.71, 7.34, 18.09], [2.6, 4.77, 18.73], [0.21, 0.29, 18.85], [-3.74, 8.81, 19.36], [1.45, 2.94, 19.36], [-4.98, 6.17, 19.87], [-0.52, 4.77, 20.0], [-0.52, 1.47, 20.63], [-5.71, 8.44, 21.27], [3.32, 4.7, 21.39], [0.21, 3.82, 21.91], [-7.06, 6.75, 21.91], [-3.94, 7.64, 22.42], [1.56, 5.51, 22.54], [-1.56, 4.41, 23.18], [0.52, 1.84, 23.81], [2.28, 3.23, 23.96], [-5.81, 5.86, 24.43], [-2.7, 5.87, 24.41], [-0.84, 3.26, 24.97], [-4.69, 7.71, 25.11], [1.56, 4.42, 25.79], [-1.53, 5.48, 26.26], [-7.06, 7.6, 26.42], [-3.86, 6.65, 27.0], [-4.98, 9.64, 27.01], [0.14, 4.8, 27.53], [-0.42, 2.67, 27.6], [-5.62, 7.36, 28.14], [2.58, 4.34, 29.27], [1.17, 2.54, 29.34], [-4.02, 8.33, 29.39], [-0.6, 8.47, 6.62], [2.2, 6.43, 6.92], [-2.45, 7.87, 7.35], [0.55, 7.38, 8.02], [-3.57, 4.79, 8.44], [-1.7, 6.17, 8.68], [-1.64, 2.98, 8.92], [-0.61, 8.9, 9.32], [1.25, 6.1, 9.72], [-2.61, 10.61, 9.94], [-2.6, 7.32, 10.46], [-3.68, 2.61, 11.18], [-2.84, 4.69, 11.22], [-1.87, 9.67, 11.78], [-0.84, 6.74, 11.74], [-1.87, 1.76, 12.24], [-4.67, 5.51, 12.37], [-3.63, 10.28, 13.0], [-1.56, 7.71, 13.64], [-3.94, 3.23, 13.76], [0.41, 5.87, 14.27], [3.53, 5.87, 14.27], [-2.91, 9.11, 14.79], [-2.6, 1.84, 14.91], [-4.67, 4.41, 15.55], [-3.63, 11.38, 16.18], [-0.83, 7.64, 16.31], [2.29, 6.75, 16.82], [-2.91, 3.82, 16.82], [-6.02, 4.7, 17.33], [-2.6, 8.44, 17.45], [0.52, 7.34, 18.09], [-3.63, 4.77, 18.73], [-1.87, 6.17, 18.85], [-1.66, 2.94, 19.36], [-0.63, 8.81, 19.36], [1.25, 6.17, 19.87], [-2.6, 10.65, 20.0], [-2.6, 7.34, 20.63], [-3.63, 2.57, 21.27], [-2.91, 4.7, 21.39], [-1.87, 9.69, 21.91], [-0.83, 6.75, 21.91], [-1.87, 1.76, 22.42], [-4.67, 5.51, 22.54], [-3.63, 10.28, 23.18], [-1.56, 7.71, 23.81], [-3.95, 3.21, 23.96], [0.42, 5.88, 24.48], [3.51, 5.87, 24.4], [-2.92, 9.1, 24.95], [-2.59, 1.84, 25.17], [-4.69, 4.37, 25.68], [-3.69, 11.34, 26.24], [-0.84, 7.61, 26.54], [2.45, 6.77, 27.02], [-2.88, 3.81, 27.04], [-6.1, 4.74, 27.41], [-2.63, 8.49, 27.67], [0.71, 7.28, 28.38], [-4.18, 4.72, 28.59], [-0.67, 8.66, 29.41], [1.38, 6.14, 30.19], [-5.08, 3.91, 45.21], [0.18, 2.53, 45.22], [-2.4, 3.06, 44.86], [-6.44, 6.16, 44.87], [1.2, 4.8, 43.95], [-2.73, 8.06, 43.95], [-5.81, 8.45, 43.93], [-0.2, 7.58, 43.93], [-4.2, 10.46, 44.12], [-1.55, 5.39, 44.12], [-7.57, 6.97, 42.86], [-3.55, 3.86, 42.86], [-4.59, 6.28, 43.01], [2.26, 7.14, 43.01], [0.04, 5.86, 41.95], [-4.11, 8.79, 41.96], [1.4, 3.45, 41.67], [-1.38, 8.32, 41.67], [-1.78, 4.12, 40.99], [-7.24, 5.21, 40.99], [-0.45, 1.76, 40.74], [-4.56, 4.76, 40.74], [-3.91, 7.24, 39.82], [1.58, 6.18, 39.82], [-1.12, 6.47, 39.77], [-5.08, 9.69, 39.77], [-1.56, 2.59, 38.68], [-5.71, 5.52, 38.68], [-0.17, 0.15, 38.68], [-2.95, 5.02, 38.68], [1.34, 2.27, 38.68], [-0.3, 8.77, 38.68], [2.15, 4.57, 37.59], [-2.19, 7.23, 37.59], [-3.36, 9.68, 37.55], [-0.55, 4.87, 37.55], [-2.73, 3.39, 36.61], [-6.86, 6.36, 36.61], [-1.32, 1.06, 36.4], [-4.19, 5.8, 36.4], [-0.41, 7.54, 35.61], [-5.85, 8.68, 35.61], [1.0, 5.21, 35.4], [-3.18, 8.11, 35.4], [-6.7, 4.81, 34.47], [-1.15, 3.66, 34.45], [-3.79, 4.0, 34.44], [0.45, 1.36, 34.33], [-0.17, 5.93, 33.31], [-4.42, 8.99, 33.4], [1.18, 3.56, 33.23], [-1.48, 8.46, 33.51], [2.66, 5.74, 33.31], [-3.05, 6.37, 33.5], [-0.56, 1.71, 31.7], [-4.78, 4.91, 32.29], [-6.06, 7.24, 32.13], [-3.26, 2.57, 32.14], [-1.41, 6.99, 31.47], [-5.43, 9.79, 31.3], [-0.5, 4.25, 31.13], [-2.67, 9.57, 31.51], [-3.0, 5.38, 30.26], [-4.04, 11.57, 29.64], [-1.66, 2.51, 29.23], [-5.51, 5.96, 29.74]], "largest_force_eV_per_A": 0.028}, "notes_on_the_results": {"warnings": ["The slab of Sc₄C₃ carries a field, by which its levels are put 0.12 eV lower at the interface than in its middle. The values are less sure for that.", "Alone, the slab of Sc₄C₃ has states deep in its gap, as a face that isn't fully reconstructed does. Its bare levels, the dipole and the work may therefore be far from a real surface's, and so may the line-up where the crystals hardly bond.", "A negative barrier's size isn't reliable, since the edges were corrected after the charge had settled, and the k-mesh misses the band's extremum. It means that there is little or no barrier, and that the other is about the gap.", "The joined cell has rearranged, moving an atom of Sc in Sc₄C₃ by 2.5 Å, and another search could end elsewhere."]}, "run_times": ["structure search with the learned potential PET-MAD and D3 (192 atoms): 733 s on 16 vCPUs (AMD EPYC).", "r²SCAN+rVV10 potentials and edges of a bulk crystal in our DFT code (14 atoms): 11 s on 16 vCPUs (Intel Xeon).", "HSE06 band edges of a bulk crystal in our DFT code (14 atoms): 14 s on 16 vCPUs (AMD EPYC).", "r²SCAN+rVV10 relaxation of a slab in our DFT code, 6 runs (66 to 192 atoms): 79 to 1,237 s each on 16 vCPUs (AMD EPYC, Intel Xeon).", "r²SCAN+rVV10 single point of a slab in our DFT code (192 atoms): 3,769 s on 60 vCPUs (Intel Xeon).", "r²SCAN+rVV10 relaxation of a slab in our DFT code (126 atoms): 1,216 s on 16 vCPUs (Intel Xeon).", "r²SCAN+rVV10 single point of a slab in our DFT code (126 atoms): 1,911 s on 16 vCPUs (Intel Xeon).", "r²SCAN+rVV10 single point of a slab in our DFT code, 3 runs (66 to 126 atoms): 169 to 249 s each on 16 vCPUs (AMD EPYC, Intel Xeon).", "r²SCAN+rVV10 single point of a slab in our DFT code, 2 runs (192 atoms): 563 to 580 s each on 60 vCPUs (Intel Xeon)."]}